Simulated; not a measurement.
{"formula": "RaPtAsO6", "space_group": "P312", "property": "magnetic ground state among collinear orders", "method": {"name": "r²SCAN", "program": "dft", "known_error": "On oxides and halides that come out as metals without a U in our tests, it told rightly whether a magnet has a net moment or is an antiferromagnet in 25 of 44, and gave moments to 32 of 38 that have no magnetic order."}, "notes": ["The moments are spins alone, and a site's is that within a sphere whose radius is about 0.4 of its atom's shortest bond.", "The values with spin–orbit coupling rest on a further run, with no atom moved and the spins started along c. All the others leave it out.", "Nearly all the compounds of Ra from which the hull is built are copies of like elements' compounds, so a missing competing phase is likelier than usual.", "Without a U, r²SCAN can turn an insulating oxide or halide with moments into a metal.", "r²SCAN can give a metal moments that are too large, or that the real one lacks, and can choose the wrong order."], "caution": "Some of these results are doubtful; see the notes after them.", "structure": {"cell": {"a": 5.102, "c": 6.007}, "sites": [["Ra", "1a", 0, 0, 0], ["As", "1d", "1/3", "2/3", 0.5], ["Pt", "1f", "2/3", "1/3", 0.5], ["O", "6l", 0.3714, -0.0194, 0.6765]], "relaxed_in": "r²SCAN", "starting_structure": "a guess, made by putting other elements into a known structure and scaling its cell"}, "values": {"magnetic_order": "ferromagnetic", "kind_of_order_is_decided_in_this_method": false, "net_moment_μB_per_formula_unit": 1.0, "magnetisation_T": 0.086, "site_moments_μB": {"Pt": 0.29, "O": [0.17, 0.05]}, "spin_polarisation_at_fermi_level_percent": -98, "whole_band_gap_of_the_insulating_spin_eV": 2.74, "with_spin_orbit": {"sizes_of_spin_moments_μB": {"Pt": 0.28, "O": {"from": 0.04, "to": 0.15}}, "net_spin_moment_μB_per_formula_unit": 0.94}, "without_it_on_the_same_k_points": {"sizes_of_spin_moments_μB": {"Pt": 0.29, "O": {"from": 0.04, "to": 0.17}}, "net_spin_moment_μB_per_formula_unit": 1.0}, "list_of_orders": [{"order": "parallel spins", "energy_meV_per_magnetic_atom": 0}, {"order": "spins opposed in none of the Pt–Pt pairs at 5.08 Å and all at 6.01 Å", "energy_meV_per_magnetic_atom": 1.3}, {"order": "spins opposed in half of the Pt–Pt pairs at 5.08 Å and none at 6.01 Å", "energy_meV_per_magnetic_atom": 1.6}, {"order": "spins opposed in all of the Pt–Pt pairs at 5.08 Å and all at 6.01 Å", "energy_meV_per_magnetic_atom": 10.6}]}, "ground_state": {"method": "r²SCAN", "program": "dft", "energy_above_hull_meV_per_atom": 78}, "notes_on_the_results": {"notes": ["By their coarse meshes of k-points, the list's energies can be several meV off.", "The polarisation is averaged over about 0.1 eV, and is negative since it favours the minority spin.", "The magnetic order is undecided, since the lowest states are too close to rank with confidence. One of them has opposed spins and no net moment, and the values are for another.", "This is the lowest state found from 17 collinear starts. The list's distances and energies, per Pt, are from rougher runs with fewer k-points, on one structure close to the final one. With the two compared states relaxed and with the full k-points, the best other state (spins opposed in half of the pairs at 5.08 Å and none at 6.01 Å) lies 0.8 meV per Pt higher. The list leaves out further states, from +11.7 up.", "Parallel spins gain 8.8 meV per Pt on leaving the crystal's symmetry, under which the electrons share a degenerate level's orbitals equally. That comes from filling some of those orbitals rather than others, together with the distortion, and mostly from the filling if the atoms hardly move.", "A distortion to a lower symmetry strains the crystal by up to 1.6% and shifts atoms by up to 0.04 Å, which is averaged out in the structure that is given. Before that averaging, Pt has 6 O (2 at 1.95, 2 at 1.99 and 2 at 2.00 Å).", "It is a half-metal, with its gap in the majority spin."]}}